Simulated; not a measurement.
{"film": "amorphous InGaZnO₄", "defect": "one F in place of an O", "series": "F atoms in place of O in amorphous InGaZnO₄, from site to site", "method": "Plane-wave PAW DFT in our DFT code, at the one k-point (¼, ¼, ¼) and at the film's own fixed lattice. r²SCAN found the structures, with the middle of a smooth cutoff at 330 eV in the searches and then at 540 eV. HSE06, DD-PBE0 and HISS are single points at those structures, at 510 eV. DD-PBE0 has 1/ε∞ = 0.276 of exact exchange, by the film's calculated ε∞, and HISS is a double range-separated hybrid. An even number of electrons was relaxed without spin, and then tested for a lower magnetic state in r²SCAN, but not in the hybrids. \"HSE06, relaxed\" is no single point, but has each structure converged again in HSE06. At each charge DFT relaxed starting structures about the site. Where a first round of those gave a form of the wanted sort, with an even number of electrons, a learned potential proposed more. The lowest form of that sort was taken, which needn't be the lowest in the cell. Where hops were searched, it then settled, step by step, into any lower minimum that it reaches with its charge kept, either over less than 0.2 eV or, if that minimum is no hop away, by a way no higher than its lowest hop. The film wasn't annealed about it. At +1 it's the ion F⁻ at the chosen O's site, or within 2.5 Å of it. At −1, r²SCAN searched for a form that traps two further electrons on metals, of which one lies within 4.2 Å of that site or of the ion. Where there is none, or the level (+1/−1) lies over the conduction edge, it's a shallow donor as far as this search shows, and any such trap is at most metastable. Its starts had the ion at or beside its site, so that form and level are for an ion that has had no time to diffuse away. Parting into a neutral vacancy and a distant ion is often lower, and is estimated apart, where both were calculated. That adds the vacancy's formation energy to that of the added ion that is its cell's lowest in r²SCAN, with no interaction or barrier. Charge 0 wasn't searched, since all three traps of one electron that we tested gave it to the band in a larger cell. A hop moves the defect by over 1.5 Å, or changes which anions are bonded to each other. It keeps its charge all the way, and in r²SCAN has a barrier back of at least 0.15 eV. Ways on which the charge leaves for a band weren't aimed at, and don't count. A move of under 2.5 Å counts only if the ion both loses a metal and gains one. Changing places with an O was hardly searched. A hop may only cross the void that it's in, and leaving that can take several times as much, so the lowest doesn't show how mobile it is. Its hops were aimed at places between the film's atoms. Most leave its own site vacant, though an O may move in. Those by way of a second vacancy, which may be far lower, weren't searched. A hop's barrier is r²SCAN's highest saddle over the start, with no zero-point energy or correction for images. Where it has several, those within 0.1 eV of that one were tested too, and some lower ones, as where its prefactor is large. Its rate adds the waiting time over any of them that lengthens the wait by a quarter or more in some method. An untested one may still be the slowest. A rate is along that one way, and counts no time in any minimum but the start. A hop's end may fall further. A single hop may be undone, so these aren't the activation energies of diffusion. Climbing-image nudged elastic bands (NEBs) ran towards the likeliest neighbouring minima. A saddle was sought at each hump, and any that converged was relaxed down both sides, until saddles, or NEBs with no hump, joined the two ends, or a few rounds had run. The lowest hops found are given, with each sort of end in turn. Rates are from harmonic transition-state theory with quantum modes and no thermal expansion, times Skodje and Truhlar's tunnelling factor for a parabolic barrier. A prefactor is one saddle's rate divided by exp(−barrier/kT), so it includes the zero-point energy, which the barrier leaves out. Every method's rate has r²SCAN's prefactor, in which any other mode within 15 cm⁻¹ of zero counts as 15. The modes are the whole cell's, at the lower cutoff. Structures and charges are r²SCAN's. A way that was still unjoined after a few rounds of NEBs was dropped, unless those put it under every joined hop, in which case more were run. In, Ga and Zn count as bonded to O, F or N within 2.65, 2.35 and 2.5 Å, and to Cl within 0.35 more. Two anions are bonded within 2.1 Å, or 2.3 with Cl. A metal's count of O leaves out an added O₂. Its bond to O is broken or made if it passes that length by 0.15 Å on both sides.", "film's_making": "The film is modelled by 8 cubic, periodic and stoichiometric cells of 168 atoms, with no surface and no hydrogen of their own. A learned potential cooled each from a melt, at 10 K/ps from 1,900 to 700 K, at no pressure. r²SCAN relaxed the cells to zero pressure, though a cube keeps a shear stress of about 1 GPa, and aged them: it put a vacancy (neutral, and +2) or a proton at each O, or a hydride beside each metal atom, relaxed, undid that and relaxed again, and kept any form that was over 0.04 eV lower with no O–O or metal–metal bond. A wider search can still find lower ones. A sputtered or ALD film isn't made so, and its structure may differ.", "known_errors": "At 14 sites of seven such defects in two compositions, r²SCAN's search was repeated with about twice the starts and paths. Two, of F and Cl in an O's place, found lower starts and hadn't ended. Of the others' 14 lowest barriers, eight stayed within 0.05 eV, and six fell, by 3 to 23%, so a lower hop is often missed. Converged again in cells four times as large, in r²SCAN at the lower cutoff, 13 barriers moved by 0.06 eV (root mean square; 4% of their mean), and one of them by about 20%. Another, which moves 26 atoms, didn't converge there. At the same structures, 94 r²SCAN barriers, none of them O₂'s, differed in VASP by 0.05 eV (root mean square; 4% of their mean), and the oxide ion's by 9%. Against the RPA at the same structures, 131 barriers of F, Cl, N₂ and the oxide ion differed by 8% in r²SCAN, 4% in HSE06, 5% in DD-PBE0 and 14% in HISS (root mean squares, over their mean of 1.3 eV). These defects' prefactors weren't tested, and nor was the harmonic approximation.", "lab_check": "We know of no measured barrier or rate that is surely this defect's, so these values are unchecked.", "cell": {"atoms": "In24 Ga24 Zn24 O96", "side_Å": 12.93, "film's_density_g/cm³": 5.84}, "site": "cell 1, site 98 (InGaZn), an O that was chosen at random, apart from its cell's others", "charges": [{"charge": "+1", "start": {"it_is": "a fluoride ion", "its_anions": [{"atom": "F", "its_metals_(and_how_many_O_each_has)": "Ga at 2.02 Å (4 O), Zn at 2.07 Å (3 O), In at 2.24 Å (5 O)", "Bader_charge_e": -0.79}]}, "search": "18 relaxations at neighbouring places, 18 NEBs and 13 saddles, some of which may be the same", "hops": [{"hop": "F moves to another place", "its_move_Å": 3.21, "its_metals": {"kept": "Zn", "lost": "InGa", "gained": "InZn"}, "from_its_site_at_the_start_and_the_end_Å": [0.2, 3.3], "an_O_ends_within_1_Å_of_where_it_was": false, "saddles_on_the_way": 2, "film's_change": {"furthest_move": "F by 3.21 Å", "move_over_0.5_Å": "1 F, 3 O and 1 Zn", "bonds_broken": "1 In–O and 1 Zn–O", "bonds_made": "1 Ga–O and 1 Zn–O"}, "saddle": {"its_unstable_mode_moves_most": "F", "its_anions": [{"atom": "F", "its_metals_(and_how_many_O_each_has)": "Zn at 1.97 Å (3 O), In at 2.61 Å (5 O)", "Bader_charge_e": -0.81}], "atoms_within_3.5_Å_of_the_moving_F_xyz": "F 0.00 0.00 0.00; Zn -0.06 1.84 0.70; O 0.23 0.81 2.39; In 1.91 -0.31 1.75; O -0.95 -1.53 -1.95; O -2.04 -1.50 0.83; Zn -0.63 -2.65 -0.37; O 2.08 -0.11 -1.82; O 1.02 2.44 -0.84; In -2.55 -0.54 -1.16; Ga 0.79 -1.34 -2.41; In -1.58 -0.25 2.45; Ga 1.71 1.62 -2.37", "imaginary_wavenumber_cm⁻¹": 157}, "end": {"it_is": "a fluoride ion", "its_anions": [{"atom": "F", "its_metals_(and_how_many_O_each_has)": "In at 2.14 Å (5 O), Zn at 2.22 Å (3 O), Zn at 2.48 Å (4 O)", "Bader_charge_e": -0.8}]}, "end_over_the_start_eV": {"r²SCAN": 2.22, "HSE06": 2.29, "DD-PBE0": 2.32, "HISS": 2.51}, "barrier_eV": {"r²SCAN": 2.43, "HSE06": 2.44, "DD-PBE0": 2.46, "HISS": 2.58, "HSE06, relaxed": 2.43}, "barrier's_range_across_methods": {"eV": 0.15, "percent_of_their_mean": 6}, "zero-point_change_eV": -0.03, "rates": {"100 °C": {"prefactor_THz": 200.0, "log10_of_the_rate_per_second": {"r²SCAN": -18.5, "HSE06": -18.7, "DD-PBE0": -18.9, "HISS": -20.5, "HSE06, relaxed": -18.6}, "range_in_decades": 2.0}, "250 °C": {"prefactor_THz": 190.0, "log10_of_the_rate_per_second": {"r²SCAN": -9.1, "HSE06": -9.2, "DD-PBE0": -9.4, "HISS": -10.5, "HSE06, relaxed": -9.2}, "range_in_decades": 1.4}, "400 °C": {"prefactor_THz": 190.0, "log10_of_the_rate_per_second": {"r²SCAN": -3.9, "HSE06": -4.0, "DD-PBE0": -4.1, "HISS": -5.0, "HSE06, relaxed": -3.9}, "range_in_decades": 1.1}}, "notes": ["At the end, relaxing in HSE06 led to another structure, with a move of 0.9 Å, so that has no value."]}], "barriers_of_the_other_hops_that_were_found,_in_r²SCAN_at_the_lower_cutoff_eV": [2.77, 3.0, 3.21, 3.33, 3.34, 3.39], "notes": ["r²SCAN's search also met a minimum 0.31 eV under the start, with the defect 3.1 Å away and 2 of the atoms moved by over 0.5 Å."]}], "note_on_the_runs": "A run of rough relaxations has up to four, with the time of all and the steps of the longest.", "run_times": ["rough r²SCAN relaxations of a search, in our DFT code, 5 runs (168 atoms): 640 to 981 s each on 4 vCPUs (AMD EPYC, Intel Xeon).", "rough r²SCAN bands, with their saddles and descents, in our DFT code, 18 runs (168 atoms): 606 to 7,678 s each on 4 vCPUs (AMD EPYC, Intel Xeon).", "r²SCAN saddle search and single point, in our DFT code (168 atoms): 518 s on 8 vCPUs (Intel Xeon).", "single points in HSE06, DD-PBE0, HISS, with the search for lower states, in our DFT code, 2 runs (168 atoms): 45 to 50 s each on one H100.", "HSE06 saddle search and single point, in our DFT code (168 atoms): 35 s on one H100.", "r²SCAN relaxation and single point, in our DFT code (168 atoms): 249 s on 8 vCPUs (AMD EPYC).", "HSE06 relaxation and single point, in our DFT code (168 atoms): 27 s on one H100.", "the whole cell's rough r²SCAN force constants, by finite differences, in our DFT code, 2 runs (168 atoms): 226 to 228 s each on one H100."]}